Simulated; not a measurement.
{"title": "Diffusion of In through ZrSi₂, as an interstitial", "series": ["Guests in ZrSi₂, between the sites", "In in silicides, between the sites"], "method": "Plane-wave PAW DFT in our DFT code, in a neutral periodic cell of the ideal crystal, of fixed size, at 0 K, with no zero-point energy or spin–orbit coupling. The learned potential PET-MAD-S 1.6 proposed starting structures, and gives none of the values. r²SCAN relaxed them with quicker settings: a 2×2×2 k-mesh, a smearing of 0.2 eV, coarser grids, larger cores for a host's late metals, and plane waves that fade out around 390 eV. r²SCAN's energies are single points at those structures, on a 5×5×5 mesh (interpolated from a coarser one) with that cutoff at 390 eV and a search for lower electronic and magnetic states, and are extrapolated from a smearing of 0.1 eV to none. PBEsol, RPBE and optB86b-vdW gave single points on the coarse mesh, with spin only where r²SCAN has moments and with those structures stretched to each one's own lattice, and take r²SCAN's correction for the mesh.", "search": "The potential found 26 forms and tried 126 paths between them. r²SCAN then made 18 relaxations, screened the saddles that could matter by single points, and made 12 climbing-image elastic bands, from bent starts. No saddle's vibrations were calculated. The search lets the guest push out a host atom that stays near, but adds no other defect to the ideal crystal. This is diffusion through the perfect lattice, while in a real film grain boundaries are often much faster.", "definitions": "The migration barrier is the highest saddle of the lowest path found on which the guest can travel without end, over the defect's lowest form. The highest saddle over the guest's own element is the solution energy plus the barrier. The guest comes from body-centred tetragonal In. A relaxation volume is by how much the defect would swell the crystal at a fixed shape (which the bulk modulus also assumes), and directions are on the conventional cell's three axes.", "known_errors": "Interstitials' barriers in compounds haven't been checked against measurements. In tests, a final mesh 1.6 times as dense moved 9 barriers by 0.01 eV on average (0.4% of their size, and 0.03 eV at most), and 21 vacancies' formation energies by 0.03 eV on average (1.4% of their size, and 0.13 eV at most). Cells of twice the size moved 14 barriers by 0.09 eV on average (3.0% of their size, and 0.39 eV at most), and 12 vacancies' formation energies by 0.07 eV on average (2.3% of their size, and 0.29 eV at most). VASP in our DFT code's place moved 7 barriers by 0.01 eV on average (0.3% of their size, and 0.02 eV at most), and 4 vacancies' formation energies by 0.01 eV on average (0.3% of their size, and 0.02 eV at most). The search can miss a lower path or form. Of 53 routes that a test searched again, twice as hard and with other potentials, 4 ended with a saddle or a resting form over 0.1 eV lower, and 2 with one that much higher, by up to 23% of the barrier. ", "host": {"name": "ZrSi₂", "structure": "ZrSi₂ type (C49)", "space_group": "Cmcm (63)", "r²SCAN lattice constants, Å": [3.688, 14.868, 3.666], "r²SCAN bulk modulus, GPa": 133, "supercell": "120 sites, at least 13.93 Å from their images", "formation energy, eV per atom": {"r²SCAN": -0.66, "PBEsol": -0.76, "RPBE": -0.63, "optB86b-vdW": -0.67}, "r²SCAN mean Bader charges, e": {"Zr": 1.44, "Si": -0.72}, "r²SCAN chemical potentials, in eV from the pure elements'": {"Zr-rich (where Si vacancies cost nothing)": {"Zr": -0.4, "Si": -0.79}, "Si-rich": {"Zr": -1.99, "Si": 0.0}}}, "values": {"migration barrier, eV": {"r²SCAN": 1.77, "PBEsol": 1.82, "RPBE": 1.65, "optB86b-vdW": 1.73}, "solution energy, eV": {"r²SCAN": 3.8, "PBEsol": 3.79, "RPBE": 3.9, "optB86b-vdW": 3.92}, "highest saddle over the guest's own element, eV": {"r²SCAN": 5.57, "PBEsol": 5.61, "RPBE": 5.55, "optB86b-vdW": 5.64}, "directions": "That barrier is for travel within the (0 1 0) plane or any equivalent.", "migration barrier in all three dimensions, eV": {"r²SCAN": 2.27, "PBEsol": 2.19, "RPBE": 2.1, "optB86b-vdW": 2.14}, "agreement": "r²SCAN, PBEsol, RPBE and optB86b-vdW put the migration barrier from 1.65 to 1.82 eV, a spread of 10% of r²SCAN's value."}, "rates": {"about": "Each is log₁₀ of a rate in s⁻¹, as ν exp(−E/kT) with that functional's energy. ν is 4 THz, the frequency in a sine-shaped well of the limiting hop's r²SCAN height, length and mass. That leaves out the entropy and the number of equivalent hops, which can add two or more decades, and an error of 0.1 eV is 0.75 decades at 400 °C.", "one interstitial's passages over the highest saddle": {"100 °C": {"r²SCAN": -11.3, "PBEsol": -12.0, "RPBE": -9.7, "optB86b-vdW": -10.7}, "400 °C": {"r²SCAN": -0.7, "PBEsol": -1.0, "RPBE": 0.3, "optB86b-vdW": -0.3}, "800 °C": {"r²SCAN": 4.3, "PBEsol": 4.1, "RPBE": 4.9, "optB86b-vdW": 4.5}}}, "the lowest form, in r²SCAN": {"form": "The guest is on a site of Si, 0.05 Å from its centre. An atom of Si (4.2 Å from the guest) lies off the sites, 2.3 Å from an atom of Si.", "guest's nearest atoms' distances, Å": {"Si": [2.62, 2.67, 2.7, 2.72], "Zr": [2.89, 2.91, 2.94, 2.95]}, "guest's Bader charge, e": -0.14, "guest's Bader volume, Å³": 19.3, "guest's moment, μB": 0.0, "relaxation volume, Å³": 23.3, "atoms around the guest (x y z from it, Å)": "Si -2.05 -0.08 -1.63; Si 1.89 0.03 1.89; Si 1.94 0.01 -1.88; Si -1.95 0.03 1.90; Zr 1.89 -2.19 -0.02; Zr -0.04 2.22 1.88; Zr -0.07 2.20 -1.95; Zr -1.95 -2.21 0.01; Si -0.02 -2.90 1.80; Si 1.78 2.92 -0.03; Si -0.04 -2.89 -1.84; Si -1.86 2.96 -0.02"}, "the highest saddle, in r²SCAN": {"on a hop in which": "the guest moves 1.77 Å and an atom of Si moves 1.74 Å", "guest's nearest atoms' distances, Å": {"Si": [2.44, 2.44, 2.58, 2.59, 2.6], "Zr": [2.86, 2.92, 2.92]}, "guest's Bader charge, e": -0.17, "guest's Bader volume, Å³": 17.8, "guest's moment, μB": 0.0, "relaxation volume, Å³": 29.8, "atoms around the guest (x y z from it, Å)": "Si 2.32 0.66 -0.38; Si -2.32 0.66 -0.38; Si 0.00 0.14 2.57; Si 0.00 -2.57 -0.34; Si 0.00 0.66 -2.52; Zr 0.00 2.83 -0.43; Zr -1.92 -1.57 1.54; Zr 1.92 -1.57 1.54; Zr 1.85 -1.50 -2.18; Zr -1.86 -1.50 -2.18"}, "path": {"about": "Energies here are r²SCAN's with the quicker settings, over form A, which is the lowest with the final ones. These hops can be repeated without end, and each round advances the guest by 3.67 Å along [0 0 1] on average.", "forms": {"A": {"energy, eV": 0.0, "form": "The guest is on a site of Si, 0.05 Å from its centre. An atom of Si (4.2 Å from the guest) lies off the sites, 2.3 Å from an atom of Si."}, "B": {"energy, eV": 0.29, "form": "The guest is on a site of Si, 0.3 Å from its centre. An atom of Si (2.5 Å from the guest) lies off the sites, 2.29 Å from an atom of Si."}, "C": {"energy, eV": 1.48, "form": "The guest lies off the sites, 1.99 Å from the nearest."}, "D": {"energy, eV": 0.02, "form": "The guest is on a site of Si, 0.04 Å from its centre. An atom of Si (4.3 Å from the guest) lies off the sites, 2.32 Å from an atom of Si."}}, "hops": [{"from": "B", "to": "C", "in which": "the guest moves 1.77 Å and an atom of Si moves 1.74 Å", "top, eV": 1.73}, {"from": "C", "to": "B", "in which": "the guest moves 1.77 Å and an atom of Si moves 1.74 Å", "top, eV": 1.73}, {"from": "B", "to": "D", "in which": "an atom of Si moves 1.92 Å and an atom of Si moves 1.83 Å", "top, eV": 1.12}, {"from": "D", "to": "D", "in which": "an atom of Si moves 1.77 Å and an atom of Si moves 1.77 Å", "top, eV": 0.87}, {"from": "D", "to": "B", "in which": "an atom of Si moves 1.92 Å and an atom of Si moves 1.83 Å", "top, eV": 1.12}]}, "run_times": ["r²SCAN relaxation of the perfect supercell, in our DFT code (120 atoms): 83 s on 16 vCPUs (AMD EPYC).", "r²SCAN single points at the full cutoff, on the fine mesh with a search for lower electronic states, and on the coarse mesh, in our DFT code, 6 runs (120 to 121 atoms): 26 to 34 s each on one H100.", "single points in PBEsol, RPBE, optB86b-vdW, in our DFT code, 2 runs (120 to 121 atoms): 9 to 29 s each on one H100.", "relaxations of a reference crystal or molecule in each functional, in our DFT code, 8 runs (2 to 8 atoms): 5 to 55 s each on 8 vCPUs (AMD EPYC).", "a search for forms and paths with the learned potential PET-MAD-S 1.6, which only proposes structures, 2 runs (121 atoms): 2,487 to 2,546 s each on 8 vCPUs (AMD EPYC, Intel Xeon).", "a stretch of the search for the lowest path, which is many r²SCAN relaxations and elastic bands, in our DFT code (121 atoms): 211 s on one H100."]}